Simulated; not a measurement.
{"formula": "YGa4", "space_group": "P2_1/m", "property": "Bader charges", "method": {"name": "r²SCAN, with Bader's analysis of the density", "program": "our DFT code", "known_error": "In our tests on over 100 crystals, our DFT code's and VASP's mean charges of an element differed by 0.01 e in the median, and by about 0.3 e at most, in perchlorates, where our DFT code's match a calculation with all the electrons."}, "notes": ["Sites are numbered by element in the order of the structure's list, and are given only where an element's atoms differ by 0.05 e or more.", "A Bader charge is not an oxidation state: in a salt it's usually smaller, and in an alloy it also counts how the atoms share the space.", "Our own script averages the atoms' charges, and gives any maximum of the density on a bond between two like atoms of a non-metal or metalloid to those atoms.", "Electrons between the atoms, as in an electride, count as an atom's unless the density has a maximum there."], "caution": "The crystal's structure or ground state is in some doubt; see the notes after the results.", "values": {"mean_charges_e": {"Y": 1.62, "Ga": -0.4}, "charges_of_unlike_sites_e": {"Ga1": -0.59, "Ga2": -0.79, "Ga3": -0.13, "Ga4": -0.1}, "mean_basin_volumes_Å3": {"Y": 17.0, "Ga": 20.3}}, "structure": {"cell": {"a": 4.177, "b": 4.181, "c": 11.421, "beta": 100.54}, "sites": [["Y", "2e", 0.0776, 0.25, 0.1615], ["Ga", "2e", 0.3662, 0.25, 0.7364], ["Ga", "2e", 0.5059, 0.25, 0.949], ["Ga", "2e", 0.7443, 0.25, 0.3909], ["Ga", "2e", 0.7896, 0.25, 0.607]], "relaxed_in": "r²SCAN", "starting_structure": "a guess, made by putting other elements into another crystal's structure, and relaxing or resizing it with learned potentials"}, "ground_state": {"method": "r²SCAN", "program": "our DFT code", "energy_above_hull_meV_per_atom": 2, "magnetic_order": "none"}, "notes_on_the_results": {"notes": ["The remaining notes are on the crystal's structure and ground state.", "Learned potentials relaxed some other structures of this formula and put them higher, and DFT didn't calculate them, so one may still be lower."]}, "run_times": {"this_property": ["Our DFT code, r²SCAN single point with Bader charges (10 atoms, 480 k-points): 18 s on 16 vCPUs (Intel Xeon)."]}}